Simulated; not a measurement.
{"material": "P-3m1 SiTe₂(01-11) on I-42m Cu₂CdSnS₄(001)", "family": "metals on semiconductors and insulators", "design": {"substrate": "Cu2CdSnS4", "film": "SiTe2", "fit": 1}, "method": "One abrupt interface between two stoichiometric slabs in vacuum, at 0 K, with the film strained to the substrate. Indices are on the axes of each space group's standard setting. Each crystal was relaxed beforehand in r²SCAN+rVV10 in VASP. The learned potential PET-MAD ranked its faces and endings, and with D3 chose the arrangement, and but for magnetic metals and some other magnets set the film's thinning and inner displacements and each slab's far face, which DFT holds as they are. r²SCAN+rVV10 in our DFT code (PAW, 480 eV, dipole correction) relaxed up to 6 Å on each side of the interface, and the same atoms of each slab alone, for up to three pairs of endings. The values are those of the pair with the highest work of separation less the cost of its two cuts, which is the potential's less what the bare slabs gain in DFT. Band edges are those of the unstrained bulk crystals in HSE06, plus any spin–orbit shift from r²SCAN in VASP, lined up by the atoms' potentials in each slab's middle, and followed to the interface along any field there.", "check_against_measurements": {"summary": "The barriers were compared with published measurements on 249 pairs, whatever face was measured and with a pair's two barriers related by its measured gap, and were 0.45 eV off for electrons and 0.53 for holes (root mean square), with the largest misses on wide gaps. Their differences between two substrates under one metal beat predicting none, though for electrons only narrowly without the gaps of over 5 eV, but those between two metals on one substrate didn't: they were 0.44 eV off against 0.38, though 70% of those measured at 0.2 eV or more had the right sign. The works were compared with those of 62 pairs, mostly from liquid drops on ceramics or glass and then raised by 28% (the median by which the solid metals' calculated surface energies exceed their liquids' measured surface tensions), and were 0.76 J/m² too high on average, most of all on nitrides, SiC and diamond, and their differences were worse than predicting none (1.04 against 0.54 J/m²). The dipole is unchecked. Where two metals' barriers were calculated to differ by 0.65 eV or more, the measured difference was typically a third of that, so a ranking of metals is the calculation's, and may not hold in real contacts. The 25 electron barriers that were calculated at 0.6 eV or less, with 1.5 eV or more for holes, were 0.5 eV too low on average. About a fifth of the library was added after this comparison: most of its magnets, ordered alloys and semimetals, every crystal of over 24 atoms, and those with Pr, Nd or a noble gas. Eleven electron barriers with those metals, seven of them Cr's, were then 0.77 eV off, or 0.43 without Cr on BN, which was 2.2 eV too low. Three more were stopped unfinished.", "properties": {"electron barrier": {"bar": "missed, with an error in a change of substrate of 0.63 eV, against a bar of 0.40 and 1.31 for predicting no change", "least_change_taken_as_resolved": "0.65 eV"}, "hole barrier": {"bar": "missed, with an error in a change of substrate of 0.80 eV, against a bar of 0.40 and 1.71 for predicting no change", "least_change_taken_as_resolved": "0.8 eV"}}, "failed": {"a barrier's change between two metals on one substrate": "an error of 0.44 eV, against a bar of 0.40 and 0.38 for predicting no change", "work of separation": "an error in a change of 1.04 J/m², against a bar of 0.45 and 0.54 for predicting no change"}}, "warnings": ["Nothing tests how far the two crystals would react in time, or whether this interface could be grown. Other faces, endings or oxygen contents can give very different values."], "caution": "Some of these results are doubtful; see the notes after them.", "substrate": {"formula": "Cu2CdSnS4", "space_group": "I-42m", "lattice_lengths_A": [5.559, 5.559, 10.857], "face": "(001)", "cells_in_the_ending": 1, "outer_planes_before_relaxing": "Cu, S₂ at 1.2 Å, CdSn at 2.7 Å (the cut goes through a plane of Cu₂, and leaves it partly filled, with Cu)", "on_the_relaxed_bare_face": "each element's outermost atom lies at a depth of 0.0 Å for Cu, 0.1 Å for S, 1.6 Å for Cd and 1.6 Å for Sn", "hse06_gap_eV": 1.07, "r2scan_rvv10_gap_without_spin_orbit_coupling_eV": 0.29, "spin_orbit_coupling_included": true, "bare_ionisation_energy_eV": 5.59, "bare_electron_affinity_eV": 4.52}, "film": {"formula": "SiTe2", "space_group": "P-3m1", "lattice_lengths_A": [3.786, 3.786, 6.783], "face": "(01-11)", "cells_in_the_ending": 1, "outer_planes_before_relaxing": "SiTe, Te at 0.6 Å, SiTe at 3.1 Å", "on_the_relaxed_bare_face": "each element's outermost atom lies at a depth of 0.0 Å for Te and 0.9 Å for Si", "note": "The lattice lengths are the unstrained crystal's, and the bare levels the strained film's.", "bare_work_function_eV": 4.37}, "fit": "4 cells of SiTe₂(01-11) on 4 of Cu₂CdSnS₄(001), with [2-1-10] along [110], in 123.6 Å² and 208 atoms; the film is strained by +4.3% and +3.8% in the plane and −2.9% along its normal", "values": {"electron_barrier_eV": 0.38, "hole_barrier_eV": 0.69, "work_of_separation_J_per_m2": 0.35, "shortest_distance_across_A": 2.62, "interface_dipole_eV": -0.53}, "standard_errors": {}, "definitions": {"electron_barrier_eV": "The substrate's conduction edge less the Fermi level.", "hole_barrier_eV": "The Fermi level less the substrate's valence edge.", "work_of_separation_J_per_m2": "The energy to part the interface into two relaxed slabs, with the film still strained.", "shortest_distance_across_A": "The shortest distance between an atom of the substrate and one of the film.", "interface_dipole_eV": "How far joining raises the film's levels against the substrate's, from where a common vacuum level puts them."}, "search": ["the learned potential PET-MAD, with D3's dispersion, relaxed 32 placings, and has a work of separation of 0.39 J/m² for this one", "Cu₂CdSnS₄ ends, before relaxing and in one cell of its face, in Cu, S₂ at 1.2 Å, CdSn at 2.7 Å (the cut goes through a plane of Cu₂, and leaves it partly filled, with Cu)", "SiTe₂ ends, before relaxing and in one cell of its face, in SiTe, Te at 0.6 Å, SiTe at 3.1 Å"], "other_endings": [], "bonding": "shortest distance across 2.62 Å (Te–Cu, the film's atom first); contacts within 1.17 times their covalent radii and 0.7 Å of both atoms' shortest: Te–Cu 4.9 per nm² at 2.62–3.00 Å", "structure": {"cell_A": [[5.559, 5.559, 0.0], [-11.118, 11.118, 0.0], [0.0, 0.0, 51.2]], "symbols": "Cu S S Cd Sn S S Cu Cu S S Cd Sn S S Cu Cu S S Cd Sn S S Cu Cu S S Cd Sn S S Cu Cu S S Cd Sn S S Cu Cu S S Cd Sn S S Cu Cu S S Cd Sn S S Cu Cu S S Cd Sn S S Cu Cu S S Cd Sn S S Cu Cu S S Cd Sn S S Cu Cu S S Cd Sn S S Cu Cu S S Cd Sn S S Cu Cu S S Cd Sn S S Cu Cu S S Cd Sn S S Cu Cu S S Cd Sn S S Cu Cu S S Cd Sn S S Cu Cu S S Cd Sn S S Cu Cu S S Cd Sn S S Cu Cu S S Cd Sn S S Cu Cu S S Cd Sn S S Cu Te Si Te Te Si Te Te Si Te Te Si Te Te Si Te Te Si Te Te Si Te Te Si Te Te Si Te Te Si Te Te Si Te Te Si Te Te Si Te Te Si Te Te Si Te Te Si Te", "substrate_atoms": 160, "positions_from_the_learned_potential_A": [[0.0, 8.34, 6.57], [-1.55, 6.9, 6.65], [-3.99, 9.77, 6.65], [-5.56, 5.56, 8.16], [-2.78, 8.34, 8.19], [-4.12, 6.99, 9.72], [-1.43, 9.68, 9.72], [-2.77, 11.11, 10.89], [0.0, 8.33, 10.89], [-4.22, 9.78, 12.09], [-1.34, 6.9, 12.09], [-2.78, 8.34, 13.61], [-0.0, 11.12, 13.61], [-1.34, 9.78, 15.13], [-4.22, 6.9, 15.13], [-0.0, 8.34, 16.32], [-2.78, 11.12, 16.32], [-1.44, 7.0, 17.52], [-4.12, 9.68, 17.52], [-0.0, 11.12, 19.04], [-2.78, 8.34, 19.04], [-4.12, 7.0, 20.56], [-1.44, 9.68, 20.56], [-2.78, 11.12, 21.75], [-0.0, 8.34, 21.75], [-4.22, 9.78, 22.94], [-1.34, 6.9, 22.94], [-2.78, 8.34, 24.46], [-0.0, 11.12, 24.46], [-1.34, 9.78, 25.98], [-4.22, 6.9, 25.98], [-0.02, 8.32, 27.16], [-2.78, 11.12, 27.2], [-1.47, 7.02, 28.34], [-4.16, 9.72, 28.37], [-5.55, 5.56, 29.9], [-2.83, 8.35, 29.87], [-4.07, 6.95, 31.38], [-1.54, 9.74, 31.36], [-5.5, 8.29, 32.5], [-5.56, 8.34, 6.57], [-1.55, 12.46, 6.65], [-9.55, 9.77, 6.65], [-5.56, 11.12, 8.16], [-8.33, 8.34, 8.19], [-4.12, 12.55, 9.72], [-6.99, 9.68, 9.72], [-8.33, 11.11, 10.89], [-5.56, 8.33, 10.89], [-9.78, 9.78, 12.09], [-6.9, 6.9, 12.09], [-2.78, 13.9, 13.61], [-5.56, 11.12, 13.61], [-6.9, 9.78, 15.13], [-4.22, 12.46, 15.13], [-5.56, 8.34, 16.32], [-8.34, 11.12, 16.32], [-7.0, 7.0, 17.52], [-9.68, 9.68, 17.52], [-5.56, 11.12, 19.04], [-2.78, 13.9, 19.04], [-4.12, 12.56, 20.56], [-7.0, 9.68, 20.56], [-8.34, 11.12, 21.75], [-5.56, 8.34, 21.75], [-9.78, 9.78, 22.94], [-6.9, 6.9, 22.94], [-2.78, 13.9, 24.46], [-5.56, 11.12, 24.46], [-6.9, 9.78, 25.98], [-4.22, 12.46, 25.98], [-5.56, 8.34, 27.19], [-8.33, 11.12, 27.21], [-7.0, 7.01, 28.39], [-9.64, 9.66, 28.41], [-5.56, 11.12, 29.99], [-8.28, 8.34, 29.98], [-4.02, 12.49, 31.49], [-6.97, 9.68, 31.52], [-5.56, 13.96, 31.96], [-5.56, 13.9, 6.57], [-7.11, 12.46, 6.65], [1.57, 4.21, 6.65], [-11.12, 11.12, 8.16], [-8.33, 13.9, 8.19], [-9.68, 12.55, 9.72], [-6.99, 15.24, 9.72], [2.78, 5.55, 10.89], [-5.56, 13.89, 10.89], [1.34, 4.22, 12.09], [-6.9, 12.46, 12.09], [2.78, 2.78, 13.61], [5.56, 5.56, 13.61], [4.22, 4.22, 15.13], [1.34, 1.34, 15.13], [-5.56, 13.9, 16.32], [2.78, 5.56, 16.32], [-7.0, 12.56, 17.52], [1.44, 4.12, 17.52], [-5.56, 16.68, 19.04], [2.78, 2.78, 19.04], [1.44, 1.44, 20.56], [4.12, 4.12, 20.56], [2.78, 5.56, 21.75], [-5.56, 13.9, 21.75], [1.34, 4.22, 22.94], [-6.9, 12.46, 22.94], [2.78, 2.78, 24.46], [5.56, 5.56, 24.46], [4.22, 4.22, 25.98], [1.34, 1.34, 25.98], [-5.53, 13.91, 27.2], [2.76, 5.54, 27.17], [-6.95, 12.54, 28.38], [1.43, 4.1, 28.33], [-0.0, 0.0, 29.86], [-8.32, 13.91, 29.86], [-9.53, 12.44, 31.35], [4.01, 4.24, 31.36], [-0.0, 2.74, 31.58], [0.0, 2.79, 6.57], [4.01, 6.9, 6.65], [-3.99, 4.21, 6.65], [0.0, 5.56, 8.16], [-2.78, 2.78, 8.19], [1.44, 6.99, 9.72], [-1.43, 4.12, 9.72], [-2.77, 5.55, 10.89], [0.0, 2.77, 10.89], [-4.22, 4.22, 12.09], [-1.34, 1.34, 12.09], [2.78, 8.34, 13.61], [-0.0, 5.56, 13.61], [-1.34, 4.22, 15.13], [1.34, 6.9, 15.13], [-0.0, 2.78, 16.32], [-2.78, 5.56, 16.32], [-1.44, 1.44, 17.52], [-4.12, 4.12, 17.52], [-0.0, 5.56, 19.04], [2.78, 8.34, 19.04], [1.44, 7.0, 20.56], [-1.44, 4.12, 20.56], [-2.78, 5.56, 21.75], [-0.0, 2.78, 21.75], [-4.22, 4.22, 22.94], [-1.34, 1.34, 22.94], [2.78, 8.34, 24.46], [-0.0, 5.56, 24.46], [-1.34, 4.22, 25.98], [1.34, 6.9, 25.98], [-0.0, 2.77, 27.16], [-2.79, 5.55, 27.18], [4.12, 6.98, 28.31], [1.4, 9.69, 28.32], [-0.04, 5.55, 29.84], [2.73, 8.31, 29.8], [1.49, 6.92, 31.31], [-1.58, 4.16, 31.31], [-0.02, 8.34, 32.04], [-10.48, 10.48, 44.63], [-8.15, 10.94, 43.66], [-6.36, 9.25, 44.29], [-8.01, 10.75, 41.08], [-6.28, 9.09, 41.78], [-3.86, 9.43, 40.99], [-6.73, 9.54, 37.43], [-4.31, 9.9, 36.71], [-9.47, 12.3, 37.59], [-3.88, 9.58, 34.2], [-5.01, 5.14, 35.25], [-9.71, 9.72, 34.2], [-0.75, 9.09, 44.63], [-3.98, 3.99, 43.66], [-2.19, 2.3, 44.29], [1.72, 9.36, 41.08], [-2.11, 2.14, 41.78], [0.31, 2.48, 40.99], [-2.45, 2.48, 37.73], [-0.07, 2.89, 36.91], [-2.66, 8.29, 37.7], [0.15, 2.69, 34.39], [-9.26, 12.1, 35.08], [-2.62, 5.47, 34.5], [-7.7, 13.26, 44.63], [-5.37, 13.72, 43.66], [-3.58, 12.03, 44.29], [-5.23, 13.53, 41.08], [-3.5, 11.87, 41.78], [-6.64, 6.65, 40.99], [-3.92, 12.32, 37.43], [-7.05, 7.13, 36.7], [-6.7, 15.1, 37.68], [-1.19, 12.23, 34.2], [-2.3, 7.87, 35.25], [-6.86, 12.51, 34.27], [-3.53, 6.31, 44.63], [-1.2, 6.77, 43.66], [0.59, 5.08, 44.29], [-1.06, 6.58, 41.08], [0.67, 4.92, 41.78], [3.09, 5.26, 40.99], [0.33, 5.27, 37.73], [2.72, 5.66, 36.88], [-5.41, 5.51, 37.7], [2.94, 5.42, 34.38], [-6.47, 14.86, 35.18], [0.17, 8.22, 34.64]], "relaxed_positions_A": [[0.0, 8.34, 6.57], [-1.55, 6.9, 6.65], [-3.99, 9.77, 6.65], [-5.56, 5.56, 8.16], [-2.78, 8.34, 8.19], [-4.12, 6.99, 9.72], [-1.43, 9.68, 9.72], [-2.77, 11.11, 10.89], [0.0, 8.33, 10.89], [-4.22, 9.78, 12.09], [-1.34, 6.9, 12.09], [-2.78, 8.34, 13.61], [0.0, 11.12, 13.61], [-1.34, 9.78, 15.13], [-4.22, 6.9, 15.13], [0.0, 8.34, 16.32], [-2.78, 11.12, 16.32], [-1.44, 7.0, 17.52], [-4.12, 9.68, 17.52], [0.0, 11.12, 19.04], [-2.78, 8.34, 19.04], [-4.12, 7.0, 20.56], [-1.44, 9.68, 20.56], [-2.78, 11.12, 21.75], [0.0, 8.34, 21.75], [-4.22, 9.78, 22.94], [-1.34, 6.9, 22.94], [-2.78, 8.34, 24.46], [0.0, 11.12, 24.46], [-1.34, 9.78, 25.98], [-4.22, 6.9, 25.98], [-0.02, 8.32, 27.16], [-2.78, 11.12, 27.19], [-1.47, 7.01, 28.35], [-4.16, 9.72, 28.38], [-5.56, 5.56, 29.91], [-2.83, 8.35, 29.87], [-4.07, 6.95, 31.4], [-1.57, 9.76, 31.4], [-5.49, 8.29, 32.51], [-5.56, 8.34, 6.57], [-1.55, 12.46, 6.65], [-9.55, 9.77, 6.65], [-5.56, 11.12, 8.16], [-8.33, 8.34, 8.19], [-4.12, 12.55, 9.72], [-6.99, 9.68, 9.72], [-8.33, 11.11, 10.89], [-5.56, 8.33, 10.89], [-9.78, 9.78, 12.09], [-6.9, 6.9, 12.09], [-2.78, 13.9, 13.61], [-5.56, 11.12, 13.61], [-6.9, 9.78, 15.13], [-4.22, 12.46, 15.13], [-5.56, 8.34, 16.32], [-8.34, 11.12, 16.32], [-7.0, 7.0, 17.52], [-9.68, 9.68, 17.52], [-5.56, 11.12, 19.04], [-2.78, 13.9, 19.04], [-4.12, 12.56, 20.56], [-7.0, 9.68, 20.56], [-8.34, 11.12, 21.75], [-5.56, 8.34, 21.75], [-9.78, 9.78, 22.94], [-6.9, 6.9, 22.94], [-2.78, 13.9, 24.46], [-5.56, 11.12, 24.46], [-6.9, 9.78, 25.98], [-4.22, 12.46, 25.98], [-5.56, 8.34, 27.19], [-8.32, 11.13, 27.19], [-7.0, 7.01, 28.39], [-9.63, 9.66, 28.41], [-5.56, 11.12, 30.0], [-8.29, 8.35, 29.98], [-4.02, 12.5, 31.5], [-6.98, 9.69, 31.54], [-5.58, 13.95, 31.96], [-5.56, 13.9, 6.57], [-7.11, 12.46, 6.65], [1.57, 4.21, 6.65], [-11.12, 11.12, 8.16], [-8.33, 13.9, 8.19], [-9.68, 12.55, 9.72], [-6.99, 15.24, 9.72], [2.78, 5.55, 10.89], [-5.56, 13.89, 10.89], [1.34, 4.22, 12.09], [-6.9, 12.46, 12.09], [2.78, 2.78, 13.61], [5.56, 5.56, 13.61], [4.22, 4.22, 15.13], [1.34, 1.34, 15.13], [-5.56, 13.9, 16.32], [2.78, 5.56, 16.32], [-7.0, 12.56, 17.52], [1.44, 4.12, 17.52], [-5.56, 16.68, 19.04], [2.78, 2.78, 19.04], [1.44, 1.44, 20.56], [4.12, 4.12, 20.56], [2.78, 5.56, 21.75], [-5.56, 13.9, 21.75], [1.34, 4.22, 22.94], [-6.9, 12.46, 22.94], [2.78, 2.78, 24.46], [5.56, 5.56, 24.46], [4.22, 4.22, 25.98], [1.34, 1.34, 25.98], [-5.54, 13.91, 27.19], [2.76, 5.54, 27.16], [-6.95, 12.54, 28.39], [1.43, 4.11, 28.34], [0.01, 0.0, 29.85], [-8.32, 13.91, 29.85], [-9.53, 12.43, 31.37], [4.0, 4.26, 31.37], [-0.0, 2.73, 31.61], [0.0, 2.79, 6.57], [4.01, 6.9, 6.65], [-3.99, 4.21, 6.65], [0.0, 5.56, 8.16], [-2.78, 2.78, 8.19], [1.44, 6.99, 9.72], [-1.43, 4.12, 9.72], [-2.77, 5.55, 10.89], [0.0, 2.77, 10.89], [-4.22, 4.22, 12.09], [-1.34, 1.34, 12.09], [2.78, 8.34, 13.61], [0.0, 5.56, 13.61], [-1.34, 4.22, 15.13], [1.34, 6.9, 15.13], [0.0, 2.78, 16.32], [-2.78, 5.56, 16.32], [-1.44, 1.44, 17.52], [-4.12, 4.12, 17.52], [0.0, 5.56, 19.04], [2.78, 8.34, 19.04], [1.44, 7.0, 20.56], [-1.44, 4.12, 20.56], [-2.78, 5.56, 21.75], [0.0, 2.78, 21.75], [-4.22, 4.22, 22.94], [-1.34, 1.34, 22.94], [2.78, 8.34, 24.46], [0.0, 5.56, 24.46], [-1.34, 4.22, 25.98], [1.34, 6.9, 25.98], [-0.01, 2.77, 27.16], [-2.79, 5.55, 27.17], [4.12, 6.98, 28.32], [1.39, 9.69, 28.33], [-0.04, 5.55, 29.83], [2.73, 8.3, 29.79], [1.49, 6.91, 31.33], [-1.57, 4.16, 31.3], [-0.02, 8.35, 32.02], [-10.37, 10.37, 44.62], [-8.04, 10.83, 43.65], [-6.25, 9.14, 44.28], [-7.9, 10.64, 41.07], [-6.17, 8.98, 41.77], [-3.75, 9.32, 40.98], [-6.73, 9.55, 37.46], [-4.32, 9.91, 36.7], [-9.47, 12.3, 37.58], [-3.89, 9.59, 34.2], [-5.01, 5.12, 35.24], [-9.69, 9.71, 34.18], [-0.64, 8.98, 44.62], [-3.87, 3.88, 43.65], [-2.08, 2.19, 44.28], [1.83, 9.25, 41.07], [-2.0, 2.03, 41.77], [0.42, 2.37, 40.98], [-2.45, 2.49, 37.74], [-0.07, 2.9, 36.91], [-2.66, 8.29, 37.67], [0.14, 2.69, 34.39], [-9.25, 12.1, 35.07], [-2.61, 5.47, 34.51], [-7.59, 13.15, 44.62], [-5.26, 13.61, 43.65], [-3.47, 11.92, 44.28], [-5.12, 13.42, 41.07], [-3.39, 11.76, 41.77], [-6.53, 6.54, 40.98], [-3.92, 12.32, 37.47], [-7.06, 7.13, 36.71], [-6.69, 15.09, 37.68], [-1.18, 12.24, 34.21], [-2.3, 7.88, 35.22], [-6.84, 12.5, 34.25], [-3.42, 6.2, 44.62], [-1.09, 6.66, 43.65], [0.7, 4.97, 44.28], [-0.95, 6.47, 41.07], [0.78, 4.81, 41.77], [3.2, 5.15, 40.98], [0.34, 5.28, 37.75], [2.73, 5.66, 36.9], [-5.42, 5.5, 37.69], [2.96, 5.42, 34.41], [-6.46, 14.85, 35.18], [0.19, 8.21, 34.62]], "largest_force_eV_per_A": 0.034}, "notes_on_the_results": {"known_limit": "Against measurements of liquid metals on crystals with a gap, this method's works of separation did worse than predicting no change. They are those of ideal, clean faces, and can be many times the measured ones, above all on diamond, SiC and nitrides. Our DFT code often warns that a k-mesh, which is shifted off Γ, lacks the crystal's symmetry. For 107 bulk crystals with that warning, the HSE06 gaps were within 0.1 eV of VASP's. Its effect on the slabs is untested. ", "warnings": ["Cu₂CdSnS₄'s bare levels, and so the dipole, are those of its partly filled plane, and may be far from a real surface's. So may the line-up, where the crystals hardly bond.", "The joined cell has rearranged, moving an atom of Si in SiTe₂ by 2.3 Å, and another search could end elsewhere.", "Alone, the slab of SiTe₂ has rearranged, moving an atom of Si by 2.2 Å, much as in the joined cell. Its bare levels are that slab's, and the work is measured against it.", "In the joined cell, through much of the slab of SiTe₂, some distances between neighbours have changed by about 0.5 Å beyond any strain, so it may no longer have the structure that is named."]}, "run_times": ["structure search with the learned potential PET-MAD and D3 (208 atoms): 602 s on 16 vCPUs (AMD EPYC).", "r²SCAN+rVV10 potentials and edges of a bulk crystal in our DFT code (8 atoms): 5 s on 16 vCPUs (AMD EPYC).", "HSE06 band edges of a bulk crystal in our DFT code (8 atoms): 10 s on 16 vCPUs (AMD EPYC).", "r²SCAN+rVV10 relaxation of a slab in our DFT code, 3 runs (48 to 208 atoms): 84 to 504 s each on 16 vCPUs (Intel Xeon).", "r²SCAN+rVV10 single point of a slab in our DFT code, 3 runs (48 to 208 atoms): 35 to 728 s each on 16 vCPUs (Intel Xeon)."]}